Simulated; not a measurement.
{"series": "Wet etching by H₃O⁺ (hydrolysis), with 6 further water molecules: Si–OSi(OH)₃, with OH or F on the centre", "what_changes": "the number of F groups on the centre", "about": "These values are gathered from the members' own records, and the series may have further members that aren't given here. A pair of members is compared in the methods that have both. The methods disagree on it if two put it in opposite orders, each by more than any stated margin, and it's otherwise too close to tell if one is within that margin. Signs are counted likewise. A percentage is null where the mean size is within the margin. Agreement between methods doesn't show that they're right.", "quantities": [{"quantity": "the free-energy barrier at 25 °C, in kJ/mol, as the largest rise from the separate reactants, their complex or an intermediate", "methods_and_checks": ["Each cluster is a free molecule, whose name gives the bond that breaks after a dash, or as atoms 1 and 2 of its SMILES, and one step's rate isn't a film's etch rate. The functionals' values are def2-TZVPD single points by PySCF 2.15.1, in SMD water unless another continuum is named, on B3LYP-D4's structures, which a learned potential proposed, and with B3LYP-D4's vibrations. Any CCSD(T) is Psi4 1.11's DLPNO, with MP2's correction to the basis limit and ωB97M-V's solvation. The separate reactants are the cluster alone, and the etchant with its waters, each at 1 mol/L but for water, which is pure. Every method's barrier is along the path whose top is the lowest found by ωB97M-V, though it may start from a minimum beside that path, and every method's highest free energy is on that same path, which needn't be the lowest by the other methods. These calculations missed their check against measurements. ωB97M-V's barriers are 13 kJ/mol (17%) off on average for molecules in water, and order 49 of 53 clearly different pairs rightly, but its differences are about as far off as the measured ones are large. Against films' etch rates it's 27 kJ/mol (30%) off for Si, Ge and their compounds, and 44 (54%) too low for metals' oxides. It orders only 24 of 35 clear pairs of films rightly, and wrongly makes nitride faster than silica in dilute HF, and Ge slower than Si in H₂O₂.", "H₃O⁺ has to stay beside the bond, and one of its own few waters attacks, so its barrier is probably higher than in a bath. ", "Water's own path also runs in such a bath, so a barrier above water's doesn't mean that this etchant slows the step."], "members": [{"member": "Si(OH)₃–OSi(OH)₃", "note": "Associative. Its record lists a doubt.", "PBE0-D3(BJ)": 79.1, "r²SCAN-D4": 70.9, "LC-ωPBE-D3(BJ)": 83.6, "ωB97M-V in C-PCM": 83.6}, {"member": "Si(OH)₂F–OSi(OH)₃", "note": "Associative.", "PBE0-D3(BJ)": 61.0, "r²SCAN-D4": 54.1, "LC-ωPBE-D3(BJ)": 68.9, "ωB97M-V in C-PCM": 75.5}, {"member": "SiF₃–OSi(OH)₃", "note": "Associative.", "PBE0-D3(BJ)": 45.4, "r²SCAN-D4": 39.5, "LC-ωPBE-D3(BJ)": 52.2, "ωB97M-V in C-PCM": 63.1}]}, {"quantity": "the path's highest free energy above the separate reactants at 25 °C, in kJ/mol", "methods_and_checks": ["Each cluster is a free molecule, whose name gives the bond that breaks after a dash, or as atoms 1 and 2 of its SMILES, and one step's rate isn't a film's etch rate. The functionals' values are def2-TZVPD single points by PySCF 2.15.1, in SMD water unless another continuum is named, on B3LYP-D4's structures, which a learned potential proposed, and with B3LYP-D4's vibrations. Any CCSD(T) is Psi4 1.11's DLPNO, with MP2's correction to the basis limit and ωB97M-V's solvation. The separate reactants are the cluster alone, and the etchant with its waters, each at 1 mol/L but for water, which is pure. Every method's barrier is along the path whose top is the lowest found by ωB97M-V, though it may start from a minimum beside that path, and every method's highest free energy is on that same path, which needn't be the lowest by the other methods. These calculations missed their check against measurements. ωB97M-V's barriers are 13 kJ/mol (17%) off on average for molecules in water, and order 49 of 53 clearly different pairs rightly, but its differences are about as far off as the measured ones are large. Against films' etch rates it's 27 kJ/mol (30%) off for Si, Ge and their compounds, and 44 (54%) too low for metals' oxides. It orders only 24 of 35 clear pairs of films rightly, and wrongly makes nitride faster than silica in dilute HF, and Ge slower than Si in H₂O₂.", "H₃O⁺ has to stay beside the bond, and one of its own few waters attacks, so its barrier is probably higher than in a bath. ", "Water's own path also runs in such a bath, so a barrier above water's doesn't mean that this etchant slows the step."], "members": [{"member": "Si(OH)₃–OSi(OH)₃", "PBE0-D3(BJ)": 79.1, "r²SCAN-D4": 70.9, "LC-ωPBE-D3(BJ)": 83.6, "ωB97M-V in C-PCM": 83.6}, {"member": "Si(OH)₂F–OSi(OH)₃", "PBE0-D3(BJ)": 61.0, "r²SCAN-D4": 54.1, "LC-ωPBE-D3(BJ)": 68.9, "ωB97M-V in C-PCM": 75.5}, {"member": "SiF₃–OSi(OH)₃", "PBE0-D3(BJ)": 45.4, "r²SCAN-D4": 39.5, "LC-ωPBE-D3(BJ)": 52.2, "ωB97M-V in C-PCM": 63.1}]}]}